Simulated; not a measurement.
{"material": "Pbam PbZrO₃(100) on R-3m Ba₃Nb₂O₈(01-12)", "family": "junctions of semiconductors and insulators", "design": {"substrate": "Ba3Nb2O8", "film": "PbZrO3", "fit": 1}, "method": "One abrupt interface between two stoichiometric slabs in vacuum, at 0 K, with the film strained to the substrate. Indices are on the axes of each space group's standard setting. Each crystal was relaxed beforehand in r²SCAN+rVV10 in VASP. The learned potential PET-MAD ranked its faces and endings, and with D3 chose the arrangement, and but for magnetic metals and some other magnets set the film's thinning and inner displacements and each slab's far face, which DFT holds as they are. r²SCAN+rVV10 in our DFT code (PAW, 480 eV, dipole correction) relaxed up to 6 Å on each side of the interface, and the same atoms of each slab alone, for up to three pairs of endings. The values are those of the pair with the highest work of separation less the cost of its two cuts, which is the potential's less what the bare slabs gain in DFT. Band edges are those of the unstrained bulk crystals in HSE06, plus any spin–orbit shift from r²SCAN in VASP, lined up by the atoms' potentials in each slab's middle, and followed to the interface along any field there.", "check_against_measurements": {"summary": "The valence offsets were compared with published measurements on 103 pairs, whatever face was measured, and the conduction offsets on 40, many of them derived from measured gaps. They were 0.91 and 0.93 eV off (root mean square). Half of the valence offsets were within 0.38 eV, but 19 missed by over 1 eV, and the worst by 3.9 eV. Sorted afterwards, those with a face that is said to be made neutral by a partly filled plane, or with a warning of a field, did no better than predicting no change, and those with a gap of over 6 eV were about 1.2 eV off. The work and the dipole are unchecked. About a fifth of the library was added after this comparison: most of its magnets, ordered alloys and semimetals, every crystal of over 24 atoms, and those with Pr, Nd or a noble gas.", "properties": {"valence offset": {"bar": "missed, with a mean error in a change of 0.92 eV, against a bar of 0.35 and 1.76 for predicting no change", "least_change_taken_as_resolved": "0.95 eV"}, "conduction offset": {"bar": "missed, with a mean error in a change of 0.70 eV, against a bar of 0.35 and 1.42 for predicting no change", "least_change_taken_as_resolved": "0.95 eV"}}}, "known_limit": "Our DFT code often warns that a k-mesh, which is shifted off Γ, lacks the crystal's symmetry. For 107 bulk crystals with that warning, the HSE06 gaps were within 0.1 eV of VASP's. Its effect on the slabs is untested.", "warnings": ["Only those faces of PbZrO₃ that have small cells were tried, so it may have one of lower energy.", "Nothing tests how far the two crystals would react in time, or whether this interface could be grown. Other faces, endings or oxygen contents can give very different values."], "caution": "Some of these results are doubtful; see the notes after them.", "substrate": {"formula": "Ba3Nb2O8", "space_group": "R-3m", "lattice_lengths_A": [6.006, 6.006, 21.349], "face": "(01-12)", "cells_in_the_ending": 1, "outer_planes_before_relaxing": "O, BaO at 0.4 Å, Nb at 1.3 Å, BaO₂ at 2.1 Å", "on_the_relaxed_bare_face": "each element's outermost atom lies at a depth of 0.0 Å for O, 0.6 Å for Ba and 1.4 Å for Nb", "hse06_gap_eV": 6.19, "r2scan_rvv10_gap_without_spin_orbit_coupling_eV": 5.24, "spin_orbit_coupling_included": true, "bare_ionisation_energy_eV": 6.85, "bare_electron_affinity_eV": 0.66}, "film": {"formula": "PbZrO3", "space_group": "Pbam", "lattice_lengths_A": [5.88, 11.804, 8.193], "face": "(100)", "cells_in_the_ending": 1, "outer_planes_before_relaxing": "PbO₂, PbZr₂ at 0.4 Å, O₆ at 1.7 Å, O₂ at 1.9 Å (the cut goes through a plane of Pb₂Zr₄O₂, and leaves it partly filled, with PbZr₂O₂)", "on_the_relaxed_bare_face": "each element's outermost atom lies at a depth of 0.0 Å for O, 0.7 Å for Zr and 0.8 Å for Pb", "note": "The lattice lengths are the unstrained crystal's, and the bare levels the strained film's.", "hse06_gap_eV": 3.53, "r2scan_rvv10_gap_without_spin_orbit_coupling_eV": 3.12, "spin_orbit_coupling_included": true, "bare_ionisation_energy_eV": 5.49, "bare_electron_affinity_eV": 1.96}, "fit": "1 cell of PbZrO₃(100) on 2 of Ba₃Nb₂O₈(01-12), with [001] along [01-1-1], in 95.1 Å² and 244 atoms; the film is strained by +1.8% and −3.4% in the plane and +0.7% along its normal", "values": {"valence_offset_eV": 1.31, "conduction_offset_eV": -1.35, "work_of_separation_J_per_m2": 1.03, "shortest_distance_across_A": 2.05, "interface_dipole_eV": -0.05, "alignment": "straddling (type I), with the lower conduction edge in PbZrO₃ and the higher valence edge in PbZrO₃"}, "standard_errors": {}, "definitions": {"valence_offset_eV": "The film's valence edge less the substrate's.", "conduction_offset_eV": "The film's conduction edge less the substrate's.", "work_of_separation_J_per_m2": "The energy to part the interface into two relaxed slabs, with the film still strained.", "shortest_distance_across_A": "The shortest distance between an atom of the substrate and one of the film.", "interface_dipole_eV": "How far joining raises the film's levels against the substrate's, from where a common vacuum level puts them."}, "search": ["the learned potential PET-MAD, with D3's dispersion, relaxed 32 placings of 2 pairs of endings, and has a work of separation of 1.08 J/m² for this one", "Ba₃Nb₂O₈ ends, before relaxing and in one cell of its face, in O, BaO at 0.4 Å, Nb at 1.3 Å, BaO₂ at 2.1 Å", "PbZrO₃ ends, before relaxing and in one cell of its face, in PbO₂, PbZr₂ at 0.4 Å, O₆ at 1.7 Å, O₂ at 1.9 Å (the cut goes through a plane of Pb₂Zr₄O₂, and leaves it partly filled, with PbZr₂O₂)"], "other_endings": ["in the same DFT with PbZrO₃ ending in O₂, Pb₂Zr₂ at 0.4 Å, O₆ at 1.7 Å, O₂ at 1.9 Å (the cut goes through a plane of Pb₃Zr₄O₃, and leaves it partly filled, with Pb₂Zr₂O), which ranks 0.08 J/m² behind: valence offset +1.28 eV, conduction offset −1.38 eV, dipole +0.17 eV and work of separation 0.94 J/m², with a bare ionisation energy of 5.74 eV for PbZrO₃ and Zr–O nearest across (its joined cell's furthest atom, of Ba, moved 2.83 Å; less sure, for a rearranged joined cell)"], "bonding": "shortest distance across 2.05 Å (Zr–O, the film's atom first); contacts within 1.17 times their covalent radii and 0.7 Å of both atoms' shortest: Zr–O 3.2 per nm² at 2.05–2.35 Å, O–Nb 1.1 per nm² at 2.09 Å, Pb–O 1.1 per nm² at 2.30 Å, O–Ba 6.3 per nm² at 2.61–3.11 Å", "structure": {"cell_A": [[0.0, 7.916, 0.0], [-12.012, 0.0, 0.0], [0.0, 0.0, 53.76]], "symbols": "O Ba O Nb O O Ba O O Nb O Ba O O Ba O Nb O O Ba O O Nb O Ba O O Ba O Nb O O Ba O O Nb O Ba O O Ba O Nb O O Ba O O Nb O Ba O O Ba O Nb O O Ba O O Nb O Ba O O Ba O Nb O O Ba O O Nb O Ba O O Ba O Nb O O Ba O O Nb O Ba O O Ba O Nb O O Ba O O Nb O Ba O O Pb O Zr Zr Pb O O O O O O O O O Pb Pb O Zr Zr Zr Zr O Pb Pb O O O O O O O O O O Pb Pb O Zr Zr Zr Zr O Pb Pb O O O O O O O O O O Pb Pb O Zr Zr Zr Zr O Pb Pb O O O O O O O O O O Pb Pb O Zr Zr Zr Zr O Pb Pb O O O O O O O O O O Pb Pb O Zr Zr Zr Zr O Pb Pb O O O O O O O O O O Pb Pb O Zr Zr Zr Zr O Pb Pb O O O O O O O O O Pb Zr Zr O Pb O", "substrate_atoms": 104, "positions_from_the_learned_potential_A": [[-6.55, 5.89, 6.65], [-2.87, 4.95, 7.23], [-0.54, 0.85, 7.62], [-6.05, 7.05, 7.98], [-4.35, 3.4, 8.81], [-1.54, 3.59, 8.95], [-2.75, 1.13, 9.09], [-1.22, 6.67, 9.39], [-4.22, 6.82, 8.45], [-5.92, 3.26, 9.8], [-6.07, 1.65, 10.7], [-2.98, 5.16, 10.84], [-5.77, 4.55, 11.11], [-3.07, 7.82, 11.45], [-6.01, 7.22, 11.81], [-2.96, 2.88, 12.01], [-3.0, 1.22, 12.77], [-1.5, 5.68, 13.48], [-4.51, 5.68, 13.48], [-6.01, 3.36, 13.66], [-4.51, 1.04, 13.83], [-1.5, 1.04, 13.83], [-3.0, 5.5, 14.54], [-3.0, 3.85, 15.35], [-0.0, 7.45, 15.52], [-3.0, 6.83, 15.83], [-6.01, 2.17, 16.16], [-3.0, 1.55, 16.47], [-0.0, 5.15, 16.64], [-6.01, 3.49, 17.45], [-4.5, 0.05, 18.16], [-1.51, 0.05, 18.16], [-3.0, 5.64, 18.33], [-1.51, 3.31, 18.5], [-4.5, 3.31, 18.5], [-6.01, 7.78, 19.22], [-6.08, 6.06, 19.82], [-2.95, 1.78, 20.14], [-6.25, 1.16, 20.52], [-2.62, 4.53, 21.32], [-6.1, 4.19, 21.6], [-2.28, 7.38, 21.55], [-2.95, 5.92, 22.49], [-1.52, 2.4, 22.87], [-4.39, 2.33, 22.17], [-6.05, 0.37, 22.89], [-4.73, 6.28, 22.43], [-1.81, 5.8, 24.08], [-3.2, 2.62, 23.57], [-3.85, 0.98, 24.33], [-11.9, 3.87, 25.13], [-3.99, 4.33, 24.05], [-0.55, 5.89, 6.65], [-8.88, 4.95, 7.23], [-6.55, 0.85, 7.62], [-0.05, 7.05, 7.98], [-10.35, 3.4, 8.81], [-7.54, 3.59, 8.95], [-8.75, 1.13, 9.09], [-7.22, 6.67, 9.39], [-10.22, 6.82, 8.45], [-11.93, 3.26, 9.8], [-0.06, 1.65, 10.7], [-8.99, 5.16, 10.84], [-11.78, 4.55, 11.11], [-9.08, 7.82, 11.45], [-0.0, 7.22, 11.81], [-8.97, 2.88, 12.01], [-9.01, 1.22, 12.77], [-7.5, 5.68, 13.48], [-10.52, 5.68, 13.48], [-12.01, 3.36, 13.66], [-10.52, 1.04, 13.83], [-7.5, 1.04, 13.83], [-9.01, 5.5, 14.54], [-9.01, 3.85, 15.35], [-6.01, 7.45, 15.52], [-9.01, 6.83, 15.83], [-12.01, 2.17, 16.16], [-9.01, 1.55, 16.47], [-6.01, 5.15, 16.64], [-12.01, 3.49, 17.45], [-10.5, 0.05, 18.16], [-7.51, 0.05, 18.16], [-9.01, 5.64, 18.33], [-7.51, 3.31, 18.5], [-10.5, 3.31, 18.5], [-12.01, 7.78, 19.22], [-11.9, 6.14, 20.04], [-8.91, 1.88, 20.27], [-11.96, 1.26, 20.45], [-8.99, 4.65, 21.08], [-11.96, 3.85, 21.2], [-9.29, 7.59, 21.72], [-9.11, 5.9, 22.45], [-7.76, 2.38, 23.05], [-10.72, 2.16, 23.29], [-0.06, 7.89, 22.71], [-10.73, 5.51, 23.32], [-7.52, 5.82, 23.4], [-9.13, 1.89, 24.18], [-8.94, 0.13, 24.78], [-6.82, 6.72, 25.97], [-9.38, 3.01, 25.64], [-0.07, 6.92, 46.98], [-3.44, 6.96, 46.36], [-0.09, 2.97, 47.11], [-0.06, 1.02, 46.39], [-0.05, 4.91, 46.39], [-8.88, 2.98, 46.35], [-10.51, 1.25, 45.28], [-10.49, 4.68, 45.29], [-7.69, 4.38, 45.05], [-7.7, 1.56, 45.06], [-1.6, 4.96, 45.21], [-1.64, 0.96, 45.24], [-4.44, 5.53, 45.03], [-4.47, 0.43, 45.01], [-9.07, 6.93, 43.77], [-6.26, 2.96, 43.97], [-5.88, 6.92, 43.85], [-9.52, 2.97, 43.23], [-2.99, 4.94, 43.66], [-3.0, 1.01, 43.65], [-9.03, 4.94, 43.6], [-9.03, 1.0, 43.6], [-3.47, 2.98, 43.46], [-11.9, 6.93, 43.36], [-11.81, 2.98, 43.28], [-2.56, 6.94, 43.24], [-10.8, 5.17, 42.35], [-10.79, 0.77, 42.34], [-1.66, 1.36, 42.06], [-1.66, 4.59, 42.06], [-7.51, 1.18, 42.19], [-7.52, 4.77, 42.18], [-4.56, 0.62, 42.12], [-4.56, 5.34, 42.13], [-0.46, 6.93, 41.01], [-3.01, 2.97, 40.97], [-3.12, 6.94, 40.93], [-11.66, 2.97, 40.87], [-6.07, 1.0, 40.76], [-6.07, 4.95, 40.76], [-0.07, 0.99, 40.61], [-0.07, 4.95, 40.6], [-5.65, 2.98, 40.49], [-9.13, 6.94, 40.44], [-9.01, 2.98, 40.39], [-6.46, 6.93, 40.36], [-10.47, 0.72, 39.35], [-10.47, 5.24, 39.35], [-7.56, 4.57, 39.2], [-7.57, 1.39, 39.21], [-1.57, 4.75, 39.21], [-1.56, 1.2, 39.21], [-4.68, 5.23, 39.05], [-4.67, 0.71, 39.05], [-8.67, 6.94, 38.04], [-6.12, 2.98, 38.01], [-6.0, 6.93, 37.97], [-9.48, 2.98, 37.91], [-3.06, 4.96, 37.8], [-3.06, 1.0, 37.81], [-9.06, 4.96, 37.64], [-9.07, 1.0, 37.64], [-3.48, 2.98, 37.54], [-12.01, 6.92, 37.48], [-0.11, 2.98, 37.43], [-2.67, 6.94, 37.4], [-10.68, 5.23, 36.4], [-10.67, 0.71, 36.39], [-1.57, 1.39, 36.24], [-1.56, 4.57, 36.25], [-7.56, 1.2, 36.24], [-7.57, 4.75, 36.24], [-4.46, 0.72, 36.09], [-4.46, 5.24, 36.09], [-0.46, 6.93, 35.09], [-3.01, 2.97, 35.05], [-3.12, 6.94, 35.01], [-11.66, 2.97, 34.95], [-6.07, 1.0, 34.84], [-6.07, 4.95, 34.84], [-0.07, 0.99, 34.68], [-0.07, 4.95, 34.68], [-5.65, 2.98, 34.57], [-9.13, 6.94, 34.52], [-9.01, 2.98, 34.47], [-6.46, 6.93, 34.44], [-10.47, 0.72, 33.43], [-10.47, 5.24, 33.43], [-7.56, 4.57, 33.28], [-7.57, 1.39, 33.29], [-1.57, 4.75, 33.29], [-1.56, 1.2, 33.28], [-4.68, 5.23, 33.13], [-4.67, 0.71, 33.13], [-8.67, 6.94, 32.12], [-6.12, 2.98, 32.09], [-6.0, 6.93, 32.05], [-9.48, 2.98, 31.99], [-3.06, 4.96, 31.88], [-3.06, 1.0, 31.89], [-9.06, 4.96, 31.72], [-9.07, 1.0, 31.72], [-3.48, 2.98, 31.62], [-0.09, 6.91, 31.53], [-0.22, 3.03, 31.56], [-2.64, 6.93, 31.51], [-10.54, 5.34, 30.31], [-10.58, 0.61, 30.37], [-1.45, 1.38, 30.41], [-1.45, 4.62, 30.39], [-7.6, 1.01, 30.3], [-7.55, 4.92, 30.34], [-4.4, 0.67, 30.21], [-4.32, 5.19, 30.1], [-0.52, 6.95, 29.26], [-3.35, 3.07, 29.07], [-3.22, 6.92, 29.11], [-11.71, 3.02, 28.77], [-6.08, 0.98, 28.95], [-6.12, 4.9, 28.93], [-0.12, 1.04, 28.83], [-0.17, 5.0, 28.7], [-5.67, 2.95, 29.32], [-9.3, 6.9, 28.93], [-9.04, 2.79, 27.91], [-6.01, 6.89, 28.45], [-10.42, 0.64, 27.63], [-10.7, 5.63, 27.35], [-7.29, 4.5, 27.29], [-7.26, 1.38, 27.3], [-1.49, 4.96, 27.14], [-1.24, 0.74, 27.13], [-4.56, 4.44, 27.16], [-4.5, 1.42, 27.39], [-6.05, 2.96, 26.1], [-3.09, 5.01, 25.87], [-3.05, 0.87, 26.22], [-2.49, 2.84, 25.54], [-11.19, 7.34, 26.02], [-3.72, 6.88, 26.07]], "relaxed_positions_A": [[-6.55, 5.89, 6.65], [-2.87, 4.95, 7.23], [-0.54, 0.85, 7.62], [-6.05, 7.05, 7.98], [-4.35, 3.4, 8.81], [-1.54, 3.59, 8.95], [-2.75, 1.13, 9.09], [-1.22, 6.67, 9.39], [-4.22, 6.82, 8.45], [-5.92, 3.26, 9.8], [-6.07, 1.65, 10.7], [-2.98, 5.16, 10.84], [-5.77, 4.55, 11.11], [-3.07, 7.82, 11.45], [-6.01, 7.22, 11.81], [-2.96, 2.88, 12.01], [-3.0, 1.22, 12.77], [-1.5, 5.68, 13.48], [-4.51, 5.68, 13.48], [-6.01, 3.36, 13.66], [-4.51, 1.04, 13.83], [-1.5, 1.04, 13.83], [-3.0, 5.5, 14.54], [-3.0, 3.85, 15.35], [0.0, 7.45, 15.52], [-3.0, 6.83, 15.83], [-6.01, 2.17, 16.16], [-3.0, 1.55, 16.47], [0.0, 5.15, 16.64], [-6.01, 3.49, 17.45], [-4.5, 0.05, 18.16], [-1.51, 0.05, 18.16], [-3.0, 5.64, 18.33], [-1.51, 3.31, 18.5], [-4.5, 3.31, 18.5], [-6.01, 7.78, 19.22], [-6.1, 6.06, 19.8], [-2.96, 1.78, 20.14], [-6.24, 1.15, 20.53], [-2.62, 4.52, 21.3], [-6.11, 4.18, 21.59], [-2.28, 7.38, 21.53], [-2.95, 5.92, 22.47], [-1.5, 2.42, 22.88], [-4.38, 2.33, 22.18], [-6.03, 0.36, 22.9], [-4.74, 6.27, 22.38], [-1.81, 5.8, 24.06], [-3.19, 2.63, 23.58], [-3.8, 0.96, 24.31], [-11.91, 3.87, 25.09], [-3.98, 4.36, 24.04], [-0.55, 5.89, 6.65], [-8.88, 4.95, 7.23], [-6.55, 0.85, 7.62], [-0.05, 7.05, 7.98], [-10.35, 3.4, 8.81], [-7.54, 3.59, 8.95], [-8.75, 1.13, 9.09], [-7.22, 6.67, 9.39], [-10.22, 6.82, 8.45], [-11.93, 3.26, 9.8], [-0.06, 1.65, 10.7], [-8.99, 5.16, 10.84], [-11.78, 4.55, 11.11], [-9.08, 7.82, 11.45], [-0.0, 7.22, 11.81], [-8.97, 2.88, 12.01], [-9.01, 1.22, 12.77], [-7.5, 5.68, 13.48], [-10.52, 5.68, 13.48], [-12.01, 3.36, 13.66], [-10.52, 1.04, 13.83], [-7.5, 1.04, 13.83], [-9.01, 5.5, 14.54], [-9.01, 3.85, 15.35], [-6.01, 7.45, 15.52], [-9.01, 6.83, 15.83], [-12.01, 2.17, 16.16], [-9.01, 1.55, 16.47], [-6.01, 5.15, 16.64], [-12.01, 3.49, 17.45], [-10.5, 0.05, 18.16], [-7.51, 0.05, 18.16], [-9.01, 5.64, 18.33], [-7.51, 3.31, 18.5], [-10.5, 3.31, 18.5], [-12.01, 7.78, 19.22], [-11.89, 6.14, 20.03], [-8.91, 1.86, 20.26], [-11.96, 1.26, 20.45], [-8.99, 4.62, 21.08], [-11.94, 3.84, 21.18], [-9.3, 7.56, 21.68], [-9.11, 5.89, 22.44], [-7.74, 2.37, 23.07], [-10.7, 2.16, 23.26], [-0.05, 7.88, 22.71], [-10.73, 5.5, 23.31], [-7.52, 5.81, 23.4], [-9.13, 1.89, 24.18], [-8.97, 0.14, 24.77], [-6.86, 6.69, 25.96], [-9.41, 3.01, 25.64], [-0.08, 6.93, 46.97], [-3.45, 6.96, 46.35], [-0.1, 2.97, 47.1], [-0.07, 1.02, 46.38], [-0.06, 4.92, 46.38], [-8.88, 2.98, 46.34], [-10.51, 1.25, 45.27], [-10.49, 4.68, 45.28], [-7.69, 4.38, 45.04], [-7.7, 1.56, 45.05], [-1.61, 4.97, 45.2], [-1.64, 0.96, 45.23], [-4.45, 5.54, 45.02], [-4.47, 0.44, 45.01], [-9.08, 6.93, 43.76], [-6.26, 2.96, 43.96], [-5.89, 6.92, 43.84], [-9.52, 2.97, 43.22], [-3.0, 4.94, 43.65], [-3.01, 1.01, 43.65], [-9.03, 4.95, 43.59], [-9.04, 1.0, 43.6], [-3.47, 2.98, 43.45], [-11.9, 6.93, 43.35], [-11.82, 2.98, 43.27], [-2.56, 6.94, 43.23], [-10.81, 5.18, 42.34], [-10.8, 0.77, 42.33], [-1.67, 1.36, 42.05], [-1.66, 4.59, 42.05], [-7.52, 1.18, 42.19], [-7.53, 4.77, 42.17], [-4.56, 0.62, 42.12], [-4.57, 5.34, 42.12], [-0.47, 6.93, 41.0], [-3.01, 2.97, 40.97], [-3.13, 6.94, 40.92], [-11.66, 2.98, 40.87], [-6.08, 1.0, 40.75], [-6.08, 4.96, 40.76], [-0.07, 0.99, 40.6], [-0.07, 4.95, 40.6], [-5.66, 2.98, 40.48], [-9.14, 6.95, 40.43], [-9.02, 2.98, 40.38], [-6.47, 6.93, 40.35], [-10.47, 0.72, 39.35], [-10.47, 5.25, 39.35], [-7.57, 4.57, 39.19], [-7.58, 1.39, 39.2], [-1.57, 4.76, 39.2], [-1.57, 1.2, 39.2], [-4.68, 5.24, 39.04], [-4.67, 0.71, 39.04], [-8.68, 6.94, 38.03], [-6.13, 2.98, 38.01], [-6.01, 6.93, 37.96], [-9.49, 2.98, 37.91], [-3.06, 4.96, 37.79], [-3.06, 1.0, 37.8], [-9.07, 4.96, 37.64], [-9.07, 1.0, 37.63], [-3.48, 2.98, 37.53], [-12.01, 6.93, 37.47], [-0.12, 2.98, 37.42], [-2.67, 6.94, 37.39], [-10.68, 5.23, 36.39], [-10.68, 0.71, 36.38], [-1.57, 1.39, 36.23], [-1.56, 4.57, 36.24], [-7.57, 1.2, 36.24], [-7.58, 4.75, 36.23], [-4.46, 0.72, 36.08], [-4.46, 5.24, 36.08], [-0.47, 6.93, 35.08], [-3.01, 2.97, 35.04], [-3.13, 6.94, 35.0], [-11.66, 2.98, 34.95], [-6.08, 1.0, 34.83], [-6.08, 4.96, 34.84], [-0.07, 0.99, 34.68], [-0.07, 4.95, 34.67], [-5.66, 2.98, 34.56], [-9.14, 6.95, 34.51], [-9.02, 2.98, 34.46], [-6.47, 6.93, 34.43], [-10.47, 0.72, 33.42], [-10.47, 5.25, 33.42], [-7.57, 4.57, 33.27], [-7.58, 1.39, 33.28], [-1.57, 4.76, 33.28], [-1.57, 1.2, 33.28], [-4.68, 5.24, 33.12], [-4.67, 0.71, 33.12], [-8.68, 6.94, 32.11], [-6.13, 2.98, 32.09], [-6.01, 6.93, 32.04], [-9.49, 2.98, 31.98], [-3.06, 4.96, 31.87], [-3.06, 1.0, 31.88], [-9.07, 4.96, 31.72], [-9.07, 1.0, 31.71], [-3.48, 2.98, 31.61], [-0.1, 6.92, 31.52], [-0.21, 3.02, 31.54], [-2.65, 6.93, 31.49], [-10.55, 5.35, 30.3], [-10.59, 0.6, 30.37], [-1.45, 1.38, 30.4], [-1.46, 4.64, 30.38], [-7.6, 1.02, 30.3], [-7.55, 4.91, 30.35], [-4.38, 0.68, 30.18], [-4.33, 5.19, 30.1], [-0.53, 6.96, 29.24], [-3.35, 3.05, 29.08], [-3.21, 6.92, 29.1], [-11.72, 3.03, 28.81], [-6.09, 0.97, 28.94], [-6.11, 4.9, 28.93], [-0.12, 1.04, 28.82], [-0.18, 5.01, 28.69], [-5.67, 2.95, 29.3], [-9.31, 6.9, 28.92], [-9.03, 2.82, 27.9], [-6.01, 6.89, 28.44], [-10.43, 0.64, 27.63], [-10.7, 5.63, 27.34], [-7.29, 4.49, 27.29], [-7.27, 1.39, 27.3], [-1.48, 4.98, 27.12], [-1.23, 0.74, 27.1], [-4.56, 4.46, 27.16], [-4.52, 1.42, 27.37], [-6.03, 2.96, 26.1], [-3.1, 5.02, 25.86], [-3.06, 0.86, 26.21], [-2.51, 2.85, 25.54], [-11.21, 7.34, 26.02], [-3.75, 6.88, 26.05]], "largest_force_eV_per_A": 0.024}, "notes_on_the_results": {"warnings": ["PbZrO₃'s bare levels, and so the dipole, are those of its partly filled plane, and may be far from a real surface's. So may the line-up, where the crystals hardly bond.", "The joined cell has rearranged, moving an atom of Ba in Ba₃Nb₂O₈ by 2.9 Å, and another search could end elsewhere.", "The crystals have begun to react or mix, and the values include that. These atoms have lost at least half of their shortest bonds to their own crystal, and are bonded to the other: 1 Ba of Ba₃Nb₂O₈ (from O to O)."]}, "run_times": ["structure search with the learned potential PET-MAD and D3 (244 atoms): 1,625 s on 16 vCPUs (AMD EPYC).", "r²SCAN+rVV10 potentials and edges of a bulk crystal in our DFT code, 2 runs (13 to 40 atoms): 6 to 16 s each on 16 vCPUs (AMD EPYC, Intel Xeon).", "HSE06 band edges of a bulk crystal in our DFT code (13 atoms): 11 s on 16 vCPUs (AMD EPYC).", "HSE06 band edges of a bulk crystal in our DFT code (40 atoms): 50 s on 60 vCPUs (AMD EPYC).", "r²SCAN+rVV10 relaxation of a slab in our DFT code, 5 runs (104 to 244 atoms): 68 to 471 s each on 16 vCPUs (AMD EPYC, Intel Xeon).", "r²SCAN+rVV10 single point of a slab in our DFT code, 4 runs (104 to 244 atoms): 74 to 598 s each on 16 vCPUs (AMD EPYC, Intel Xeon).", "r²SCAN+rVV10 single point of a slab in our DFT code (244 atoms): 339 s on 60 vCPUs (Intel Xeon)."]}